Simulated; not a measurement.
{"material": "amorphous Sb₁₈As₁₁Ge₁₀Se₆₁", "family": "chalcogenide glasses", "design": {"Ge": 10, "As": 11, "Sb": 18, "Si": 0, "Ga": 0, "chalcogens": {"Se": 100}}, "nominal_atomic_percent": {"Sb": 18, "As": 11, "Ge": 10, "Se": 61.0}, "method": "One small cell of this glass, which a learned potential quenched from the melt. r²SCAN-D3 in the DFT code relaxed the atoms without spin, in a cell whose volume the potential had set, and HSE06 was run on the result. A gap lies between a cell's highest filled and lowest empty levels at Γ. The gap without tail states leaves about four orbitals per hundred atoms out of each band. The formation energy is from the elements' crystals, with no correction. The quench is many orders of magnitude faster than any real melt's, and the glass has no hydrogen or pores, so a deposited film may be denser or lighter. This composition may crystallise or unmix when it is really melted. In tests r²SCAN-D3 lowered the potential's resting cells by 20 to 75 meV/atom, so the potential's structures are approximate.", "check_against_measurements": "None of these values has been checked against measurements.", "atoms_in_the_cell": {"As": 9, "Ge": 8, "Sb": 15, "Se": 49}, "shows_crystalline_order": false, "formation_energy_ev_per_atom": -0.154, "r2scan_gap_ev": 0.525, "r2scan_gap_without_tail_states_ev": 1.742, "hse06_gap_ev": 0.81, "hse06_gap_without_tail_states_ev": 2.221, "relaxation": {"converged": true, "steps": 17, "energy_change_ev": -1.405, "largest_force_left_ev_per_angstrom": 0.051}, "structure_from_the_learned_potential": {"cubic_cell_side_angstrom": 13.593, "positions_angstrom": {"As": [[4.206, 4.759, 4.798], [8.623, 6.234, 12.172], [5.478, 8.138, 6.769], [4.923, 10.498, 4.028], [10.53, 10.699, 8.336], [7.298, 2.898, 7.292], [3.021, 7.299, 6.921], [10.06, 12.124, 6.28], [10.938, 5.259, 12.332]], "Ge": [[1.896, 9.913, 2.171], [3.968, 9.856, 9.3], [12.415, 9.605, 4.579], [2.622, 2.517, 3.203], [4.592, 7.456, 2.242], [10.294, 12.955, 11.12], [7.232, 0.284, 13.203], [2.074, 10.933, 12.187]], "Sb": [[12.852, 2.137, 2.106], [0.891, 6.364, 11.542], [3.595, 4.774, 0.128], [10.373, 2.68, 4.809], [0.468, 0.087, 11.099], [10.269, 4.35, 9.19], [1.874, 1.255, 7.212], [0.422, 5.094, 7.948], [7.337, 12.384, 6.5], [9.133, 7.356, 6.009], [6.045, 2.889, 10.834], [9.615, 11.458, 1.013], [1.788, 11.16, 5.951], [9.001, 3.019, 1.312], [11.8, 8.129, 1.189]], "Se": [[7.075, 1.272, 1.745], [0.209, 12.886, 6.995], [11.972, 7.288, 11.561], [4.42, 7.449, 13.514], [5.83, 8.397, 9.112], [10.753, 0.826, 2.926], [5.421, 1.933, 8.447], [10.647, 5.318, 6.77], [8.06, 5.569, 9.894], [13.334, 2.727, 7.177], [1.963, 4.704, 3.858], [6.347, 8.884, 2.948], [9.159, 2.068, 8.563], [11.743, 0.523, 9.675], [5.259, 0.675, 11.956], [0.66, 11.201, 10.311], [2.543, 7.981, 3.407], [8.583, 4.137, 3.636], [9.2, 1.215, 12.212], [11.362, 11.458, 12.637], [3.867, 4.316, 11.154], [1.233, 9.185, 13.575], [6.669, 12.136, 3.999], [11.048, 5.588, 1.081], [3.069, 5.077, 7.863], [1.847, 12.947, 13.365], [1.003, 5.239, 0.283], [0.018, 11.123, 3.139], [2.162, 8.362, 8.942], [3.233, 2.171, 0.969], [0.968, 0.903, 3.641], [9.33, 8.877, 1.247], [12.409, 4.012, 3.806], [0.186, 4.169, 10.357], [7.605, 1.237, 5.558], [5.472, 5.278, 2.793], [3.884, 11.562, 7.676], [7.353, 4.63, 13.477], [12.239, 7.437, 3.691], [4.329, 10.64, 11.511], [4.483, 2.336, 4.652], [10.136, 10.444, 4.606], [9.153, 8.744, 8.231], [8.82, 11.717, 9.731], [7.363, 11.516, 13.325], [3.72, 11.436, 2.107], [6.794, 6.186, 6.428], [13.507, 9.409, 6.651], [2.481, 1.023, 9.757]]}}, "structure_relaxed_by_dft": {"cubic_cell_side_angstrom": 13.593, "positions_angstrom": {"As": [[3.94, 4.912, 4.527], [8.61, 6.396, 12.164], [5.706, 8.273, 6.796], [5.093, 10.321, 3.926], [10.425, 10.759, 8.534], [7.13, 2.749, 7.187], [3.283, 7.385, 6.921], [10.132, 12.043, 6.408], [10.961, 5.569, 12.269]], "Ge": [[1.96, 10.092, 2.117], [4.137, 9.983, 9.335], [12.531, 9.481, 4.723], [2.422, 2.524, 3.153], [4.476, 7.512, 1.864], [10.112, 12.9, 11.024], [7.268, 0.272, 13.286], [2.119, 11.171, 12.241]], "Sb": [[12.599, 1.722, 2.228], [0.884, 6.8, 11.554], [3.502, 4.749, 13.544], [10.204, 2.574, 4.981], [0.07, 0.072, 11.331], [10.207, 4.147, 9.212], [1.761, 1.244, 7.533], [0.667, 5.241, 7.631], [7.394, 12.16, 6.446], [9.167, 7.256, 6.081], [6.237, 2.749, 10.835], [9.822, 11.407, 0.988], [1.734, 11.35, 5.993], [9.002, 3.118, 1.439], [11.99, 8.001, 1.415]], "Se": [[6.945, 1.559, 1.652], [0.071, 12.906, 7.147], [11.995, 7.677, 11.785], [4.359, 7.274, 13.128], [6.246, 8.967, 9.03], [10.519, 0.565, 3.226], [5.279, 1.969, 8.508], [10.593, 5.168, 6.807], [8.172, 5.622, 9.904], [13.375, 2.875, 7.137], [1.633, 4.682, 3.83], [6.328, 8.706, 2.645], [8.941, 1.984, 8.553], [11.602, 0.358, 9.544], [5.421, 0.495, 11.84], [0.691, 11.289, 10.389], [2.553, 8.057, 3.21], [8.407, 4.067, 3.784], [9.284, 1.123, 12.332], [11.273, 11.335, 12.377], [4.011, 4.178, 11.079], [1.226, 9.398, 13.57], [7.073, 11.693, 3.887], [11.23, 5.527, 1.055], [3.355, 5.06, 7.616], [1.944, 13.051, 13.544], [0.965, 5.282, 0.091], [13.469, 10.946, 3.061], [2.559, 8.237, 9.047], [2.994, 2.287, 0.863], [1.016, 0.732, 3.676], [9.544, 8.833, 1.249], [12.173, 3.78, 3.696], [0.321, 4.702, 10.144], [7.328, 1.013, 5.525], [5.047, 5.231, 2.32], [3.83, 11.59, 7.596], [7.51, 4.718, 13.518], [12.204, 7.283, 3.985], [4.358, 10.635, 11.584], [4.351, 2.558, 4.563], [10.273, 10.307, 4.778], [9.831, 8.428, 8.345], [8.498, 11.759, 9.696], [7.407, 11.525, 0.035], [3.834, 11.554, 2.185], [6.807, 6.168, 6.689], [0.172, 9.367, 6.739], [1.991, 1.317, 10.087]]}}, "run_times": ["a learned potential's quench at 0.5 K/ps in LAMMPS, 4 melts to a run, 4 runs (400 atoms): 6,147 to 6,396 s each on 4 vCPUs (AMD EPYC).", "a learned potential's quench of 6 small cells in LAMMPS (82 atoms): 370 s on 4 vCPUs (AMD EPYC).", "r²SCAN-D3 relaxation, 6 runs (78 to 82 atoms): 154 to 509 s each on 16 vCPUs (Intel Xeon).", "r²SCAN-D3 single point, 6 runs (78 to 82 atoms): 17 to 25 s each on 16 vCPUs (Intel Xeon).", "HSE06 single point, 6 runs (78 to 82 atoms): 56 to 78 s each on 16 vCPUs (Intel Xeon)."]}